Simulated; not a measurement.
{"series": "Wet etching by H₃PO₄ with H₃O⁺, with 3 further water molecules: Si(OSiH₃)₂R–OSiH₃", "what_changes": "the group R on the centre", "about": "These values are gathered from the members' own records, and the series may have further members that aren't given here. A pair of members is compared in the methods that have both. The methods disagree on it if two put it in opposite orders, each by more than any stated margin, and it's otherwise too close to tell if one is within that margin. Signs are counted likewise. A percentage is null where the mean size is within the margin. Agreement between methods doesn't show that they're right.", "quantities": [{"quantity": "the free-energy barrier at 25 °C, in kJ/mol, as the largest rise from the separate reactants, their complex or an intermediate", "methods_and_checks": ["Each cluster is a free molecule, whose name gives the bond that breaks after a dash, or as atoms 1 and 2 of its SMILES, and one step's rate isn't a film's etch rate. The functionals' values are def2-TZVPD single points by PySCF 2.15.1, in SMD water unless another continuum is named, on B3LYP-D4's structures, which a learned potential proposed, and with B3LYP-D4's vibrations. Any CCSD(T) is Psi4 1.11's DLPNO, with MP2's correction to the basis limit and ωB97M-V's solvation. The separate reactants are the cluster alone, and the etchant with its waters, each at 1 mol/L but for water, which is pure. Every method's barrier is along the path whose top is the lowest found by ωB97M-V, though it may start from a minimum beside that path, and every method's highest free energy is on that same path, which needn't be the lowest by the other methods. These calculations missed their check against measurements. ωB97M-V's barriers are 13 kJ/mol (17%) off on average for molecules in water, and order 49 of 53 clearly different pairs rightly, but its differences are about as far off as the measured ones are large. Against films' etch rates it's 27 kJ/mol (30%) off for Si, Ge and their compounds, and 44 (54%) too low for metals' oxides. It orders only 24 of 35 clear pairs of films rightly, and wrongly makes nitride faster than silica in dilute HF, and Ge slower than Si in H₂O₂.", "The etchant's parts start together, and the cost of bringing them together from a dilute bath is left out."], "members": [{"member": "Si(OSiH₃)₂(OH)–OSiH₃", "note": "Associative. Its zero leaves out the coming together of H₃PO₄ and H₃O⁺ from a dilute bath, whose free energy is +10 kJ/mol by ωB97M-V at 1 mol/L, from three waters round each.", "ωB97M-V": 84.4, "PBE0-D3(BJ)": 81.0, "r²SCAN-D4": 77.3, "LC-ωPBE-D3(BJ)": 82.4, "ωB97M-V in C-PCM": 99.1}, {"member": "Si(OSiH₃)₂F–OSiH₃", "note": "Associative. Its zero leaves out the coming together of H₃PO₄ and H₃O⁺ from a dilute bath, whose free energy is +10 kJ/mol by ωB97M-V at 1 mol/L, from three waters round each.", "ωB97M-V": 74.7, "PBE0-D3(BJ)": 73.9, "r²SCAN-D4": 74.0, "LC-ωPBE-D3(BJ)": 74.7, "ωB97M-V in C-PCM": 90.7}, {"member": "Si(OSiH₃)₂(CH₃)–OSiH₃", "note": "Direct. Its zero leaves out the coming together of H₃PO₄ and H₃O⁺ from a dilute bath, whose free energy is +10 kJ/mol by ωB97M-V at 1 mol/L, from three waters round each.", "ωB97M-V": 84.7, "PBE0-D3(BJ)": 83.9, "r²SCAN-D4": 84.7, "LC-ωPBE-D3(BJ)": 81.8, "ωB97M-V in C-PCM": 100.8}], "agreement": {"margin": 4.0, "all methods": {"on_each_member's_sign": {"agree": 3, "disagree": 0}, "on_each_pair's_order": {"agree": 1, "disagree": 0, "too_close_to_tell": 2}}, "PBE0-D3(BJ) against ωB97M-V": {"on_each_member's_sign": {"agree": 3, "disagree": 0}, "on_each_pair's_order": {"agree": 2, "disagree": 0, "too_close_to_tell": 1}, "mean_difference": -1.67, "mean_absolute_difference_as_percent_of_the_mean_size": 2.1, "mean_absolute_difference_in_changes_between_members_as_percent_of_their_mean_size": 26.0}, "r²SCAN-D4 against ωB97M-V": {"on_each_member's_sign": {"agree": 3, "disagree": 0}, "on_each_pair's_order": {"agree": 1, "disagree": 0, "too_close_to_tell": 2}, "mean_difference": -2.6, "mean_absolute_difference_as_percent_of_the_mean_size": 3.2, "mean_absolute_difference_in_changes_between_members_as_percent_of_their_mean_size": 71.0}, "LC-ωPBE-D3(BJ) against ωB97M-V": {"on_each_member's_sign": {"agree": 3, "disagree": 0}, "on_each_pair's_order": {"agree": 2, "disagree": 0, "too_close_to_tell": 1}, "mean_difference": -1.63, "mean_absolute_difference_as_percent_of_the_mean_size": 2.0, "mean_absolute_difference_in_changes_between_members_as_percent_of_their_mean_size": 29.0}, "ωB97M-V in C-PCM against ωB97M-V": {"on_each_member's_sign": {"agree": 3, "disagree": 0}, "on_each_pair's_order": {"agree": 2, "disagree": 0, "too_close_to_tell": 1}, "mean_difference": 15.6, "mean_absolute_difference_as_percent_of_the_mean_size": 19.2, "mean_absolute_difference_in_changes_between_members_as_percent_of_their_mean_size": 14.0}}}, {"quantity": "the path's highest free energy above the separate reactants at 25 °C, in kJ/mol", "methods_and_checks": ["Each cluster is a free molecule, whose name gives the bond that breaks after a dash, or as atoms 1 and 2 of its SMILES, and one step's rate isn't a film's etch rate. The functionals' values are def2-TZVPD single points by PySCF 2.15.1, in SMD water unless another continuum is named, on B3LYP-D4's structures, which a learned potential proposed, and with B3LYP-D4's vibrations. Any CCSD(T) is Psi4 1.11's DLPNO, with MP2's correction to the basis limit and ωB97M-V's solvation. The separate reactants are the cluster alone, and the etchant with its waters, each at 1 mol/L but for water, which is pure. Every method's barrier is along the path whose top is the lowest found by ωB97M-V, though it may start from a minimum beside that path, and every method's highest free energy is on that same path, which needn't be the lowest by the other methods. These calculations missed their check against measurements. ωB97M-V's barriers are 13 kJ/mol (17%) off on average for molecules in water, and order 49 of 53 clearly different pairs rightly, but its differences are about as far off as the measured ones are large. Against films' etch rates it's 27 kJ/mol (30%) off for Si, Ge and their compounds, and 44 (54%) too low for metals' oxides. It orders only 24 of 35 clear pairs of films rightly, and wrongly makes nitride faster than silica in dilute HF, and Ge slower than Si in H₂O₂.", "The etchant's parts start together, and the cost of bringing them together from a dilute bath is left out."], "members": [{"member": "Si(OSiH₃)₂(OH)–OSiH₃", "ωB97M-V": 84.4, "PBE0-D3(BJ)": 81.0, "r²SCAN-D4": 77.3, "LC-ωPBE-D3(BJ)": 82.4, "ωB97M-V in C-PCM": 99.1}, {"member": "Si(OSiH₃)₂F–OSiH₃", "ωB97M-V": 74.7, "PBE0-D3(BJ)": 73.9, "r²SCAN-D4": 74.0, "LC-ωPBE-D3(BJ)": 74.7, "ωB97M-V in C-PCM": 90.7}, {"member": "Si(OSiH₃)₂(CH₃)–OSiH₃", "ωB97M-V": 84.7, "PBE0-D3(BJ)": 83.9, "r²SCAN-D4": 84.7, "LC-ωPBE-D3(BJ)": 81.8, "ωB97M-V in C-PCM": 100.8}], "agreement": {"margin": 4.0, "all methods": {"on_each_member's_sign": {"agree": 3, "disagree": 0}, "on_each_pair's_order": {"agree": 1, "disagree": 0, "too_close_to_tell": 2}}, "PBE0-D3(BJ) against ωB97M-V": {"on_each_member's_sign": {"agree": 3, "disagree": 0}, "on_each_pair's_order": {"agree": 2, "disagree": 0, "too_close_to_tell": 1}, "mean_difference": -1.67, "mean_absolute_difference_as_percent_of_the_mean_size": 2.1, "mean_absolute_difference_in_changes_between_members_as_percent_of_their_mean_size": 26.0}, "r²SCAN-D4 against ωB97M-V": {"on_each_member's_sign": {"agree": 3, "disagree": 0}, "on_each_pair's_order": {"agree": 1, "disagree": 0, "too_close_to_tell": 2}, "mean_difference": -2.6, "mean_absolute_difference_as_percent_of_the_mean_size": 3.2, "mean_absolute_difference_in_changes_between_members_as_percent_of_their_mean_size": 71.0}, "LC-ωPBE-D3(BJ) against ωB97M-V": {"on_each_member's_sign": {"agree": 3, "disagree": 0}, "on_each_pair's_order": {"agree": 2, "disagree": 0, "too_close_to_tell": 1}, "mean_difference": -1.63, "mean_absolute_difference_as_percent_of_the_mean_size": 2.0, "mean_absolute_difference_in_changes_between_members_as_percent_of_their_mean_size": 29.0}, "ωB97M-V in C-PCM against ωB97M-V": {"on_each_member's_sign": {"agree": 3, "disagree": 0}, "on_each_pair's_order": {"agree": 2, "disagree": 0, "too_close_to_tell": 1}, "mean_difference": 15.6, "mean_absolute_difference_as_percent_of_the_mean_size": 19.2, "mean_absolute_difference_in_changes_between_members_as_percent_of_their_mean_size": 14.0}}}]}